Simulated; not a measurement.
{"material": "F-43m InAs(110) on Fm-3m HfO₂(110)", "family": "junctions of semiconductors and insulators", "design": {"substrate": "HfO2 Fm-3m", "film": "InAs", "fit": 1}, "method": "One abrupt interface between two stoichiometric slabs in vacuum, at 0 K, with the film strained to the substrate. Indices are on the axes of each space group's standard setting. Each crystal was relaxed beforehand in r²SCAN+rVV10 in VASP. The learned potential PET-MAD ranked its faces and endings, and with D3 chose the arrangement, and but for magnetic metals and some other magnets set the film's thinning and inner displacements and each slab's far face, which DFT holds as they are. r²SCAN+rVV10 in our DFT code (PAW, 480 eV, dipole correction) relaxed up to 6 Å on each side of the interface, and the same atoms of each slab alone, for up to three pairs of endings. The values are those of the pair with the highest work of separation less the cost of its two cuts, which is the potential's less what the bare slabs gain in DFT. Band edges are those of the unstrained bulk crystals in HSE06, plus any spin–orbit shift from r²SCAN in VASP, lined up by the atoms' potentials in each slab's middle, and followed to the interface along any field there.", "check_against_measurements": {"summary": "The valence offsets were compared with published measurements on 103 pairs, whatever face was measured, and the conduction offsets on 40, many of them derived from measured gaps. They were 0.91 and 0.93 eV off (root mean square). Half of the valence offsets were within 0.38 eV, but 19 missed by over 1 eV, and the worst by 3.9 eV. Sorted afterwards, those with a face that is said to be made neutral by a partly filled plane, or with a warning of a field, did no better than predicting no change, and those with a gap of over 6 eV were about 1.2 eV off. The work and the dipole are unchecked. About a fifth of the library was added after this comparison: most of its magnets, ordered alloys and semimetals, every crystal of over 24 atoms, and those with Pr, Nd or a noble gas.", "properties": {"valence offset": {"bar": "missed, with a mean error in a change of 0.92 eV, against a bar of 0.35 and 1.76 for predicting no change", "least_change_taken_as_resolved": "0.95 eV"}, "conduction offset": {"bar": "missed, with a mean error in a change of 0.70 eV, against a bar of 0.35 and 1.42 for predicting no change", "least_change_taken_as_resolved": "0.95 eV"}}}, "known_limit": "Our DFT code often warns that a k-mesh, which is shifted off Γ, lacks the crystal's symmetry. For 107 bulk crystals with that warning, the HSE06 gaps were within 0.1 eV of VASP's. Its effect on the slabs is untested.", "warnings": ["Nothing tests how far the two crystals would react in time, or whether this interface could be grown. Other faces, endings or oxygen contents can give very different values."], "caution": "Some of these results are doubtful; see the notes after them.", "substrate": {"formula": "HfO2", "space_group": "Fm-3m", "lattice_lengths_A": [5.038, 5.038, 5.038], "face": "(110)", "cells_in_the_ending": 1, "outer_planes_before_relaxing": "HfO₂, HfO₂ at 1.8 Å", "on_the_relaxed_bare_face": "each element's outermost atom lies at a depth of 0.0 Å for O and 0.3 Å for Hf", "hse06_gap_eV": 5.43, "r2scan_rvv10_gap_without_spin_orbit_coupling_eV": 4.29, "spin_orbit_coupling_included": true, "bare_ionisation_energy_eV": 6.61, "bare_electron_affinity_eV": 1.18}, "film": {"formula": "InAs", "space_group": "F-43m", "lattice_lengths_A": [6.088, 6.088, 6.088], "face": "(110)", "cells_in_the_ending": 1, "outer_planes_before_relaxing": "InAs, InAs at 2.2 Å", "on_the_relaxed_bare_face": "each element's outermost atom lies at a depth of 0.0 Å for As and 0.7 Å for In", "note": "The lattice lengths are the unstrained crystal's, and the bare levels the strained film's.", "hse06_gap_eV": 0.29, "r2scan_rvv10_gap_without_spin_orbit_coupling_eV": 0.12, "spin_orbit_coupling_included": true, "bare_ionisation_energy_eV": 5.16, "bare_electron_affinity_eV": 4.87}, "fit": "2 cells of InAs(110) on 3 of HfO₂(110), with [001] along [1-1-2], in 53.8 Å² and 143 atoms; the film is strained by +1.4% and +1.4% in the plane and −0.9% along its normal", "values": {"valence_offset_eV": 2.68, "conduction_offset_eV": -2.46, "work_of_separation_J_per_m2": 0.93, "shortest_distance_across_A": 2.05, "interface_dipole_eV": 1.23, "alignment": "straddling (type I), with the lower conduction edge in InAs and the higher valence edge in InAs"}, "standard_errors": {}, "definitions": {"valence_offset_eV": "The film's valence edge less the substrate's.", "conduction_offset_eV": "The film's conduction edge less the substrate's.", "work_of_separation_J_per_m2": "The energy to part the interface into two relaxed slabs, with the film still strained.", "shortest_distance_across_A": "The shortest distance between an atom of the substrate and one of the film.", "interface_dipole_eV": "How far joining raises the film's levels against the substrate's, from where a common vacuum level puts them."}, "search": ["the learned potential PET-MAD, with D3's dispersion, relaxed 32 placings, and has a work of separation of 0.98 J/m² for this one", "HfO₂ ends, before relaxing and in one cell of its face, in HfO₂, HfO₂ at 1.8 Å", "InAs ends, before relaxing and in one cell of its face, in InAs, InAs at 2.2 Å"], "other_endings": [], "bonding": "shortest distance across 2.05 Å (In–O, the film's atom first); contacts within 1.17 times their covalent radii and 0.7 Å of both atoms' shortest: In–O 1.9 per nm² at 2.05 Å, As–Hf 3.7 per nm² at 2.82–3.23 Å", "structure": {"cell_A": [[3.562, 5.038, 0.0], [-7.125, 5.038, 0.0], [0.0, 0.0, 56.0]], "symbols": "Hf O O Hf O O Hf O O Hf O O Hf O O Hf O O Hf O O Hf O O Hf O O Hf O O Hf O O Hf O O Hf O O Hf O O Hf O O Hf O O Hf O O Hf O O Hf O O Hf O O Hf O O Hf O O Hf O O Hf O O Hf O O Hf O O Hf O O Hf O O Hf O O Hf O O Hf O O Hf O O Hf O O In As In As In As In As In As In As In As In As In As In As In As In As In As In As In As In As In As In As In As In As In As In As", "substrate_atoms": 99, "positions_from_the_learned_potential_A": [[0.0, 5.03, 7.15], [-1.78, 6.25, 6.89], [-5.34, 3.82, 6.89], [-1.78, 7.55, 8.54], [-3.56, 3.76, 8.72], [-3.56, 6.3, 8.72], [-3.56, 5.04, 10.57], [-1.78, 6.3, 10.5], [-5.34, 3.78, 10.5], [-1.78, 7.56, 12.28], [-3.56, 8.82, 12.28], [-0.0, 6.3, 12.28], [-3.56, 5.04, 14.06], [-1.78, 6.3, 14.06], [-1.78, 8.82, 14.06], [-1.78, 7.56, 15.84], [-3.56, 8.82, 15.84], [-3.56, 6.3, 15.84], [-3.56, 5.04, 17.63], [-1.78, 6.3, 17.63], [-1.78, 8.82, 17.63], [-1.78, 7.56, 19.41], [-3.56, 8.82, 19.41], [-3.56, 6.3, 19.41], [-3.55, 5.07, 21.15], [-1.85, 6.42, 21.14], [-5.37, 3.92, 21.22], [-1.81, 7.57, 22.87], [-3.68, 8.68, 22.88], [-3.36, 6.13, 23.28], [-3.75, 4.68, 24.71], [-0.32, 5.76, 26.39], [-1.88, 8.53, 24.73], [-3.56, 5.03, 7.15], [-5.34, 6.25, 6.89], [1.78, 3.82, 6.89], [-5.34, 7.55, 8.54], [-3.56, 8.8, 8.72], [0.0, 1.26, 8.72], [3.56, 5.04, 10.57], [-5.34, 6.3, 10.5], [1.78, 3.78, 10.5], [1.78, 2.52, 12.28], [0.0, 3.78, 12.28], [-3.56, 6.3, 12.28], [-0.0, 0.0, 14.06], [-5.34, 6.3, 14.06], [1.78, 3.78, 14.06], [1.78, 2.52, 15.84], [-0.0, 3.78, 15.84], [-0.0, 1.26, 15.84], [0.0, 0.0, 17.63], [-5.34, 6.3, 17.63], [1.78, 3.78, 17.63], [1.78, 2.52, 19.41], [0.0, 3.78, 19.41], [-0.0, 1.26, 19.41], [3.47, 5.04, 21.12], [-5.13, 6.51, 21.3], [1.76, 4.02, 21.01], [-5.28, 7.34, 23.27], [0.16, 3.56, 22.97], [0.11, 1.09, 22.91], [-3.6, 9.96, 24.54], [-5.36, 6.02, 24.82], [1.89, 3.7, 24.94], [-3.56, 10.07, 7.15], [1.78, 6.25, 6.89], [-1.78, 3.82, 6.89], [-1.78, 2.52, 8.54], [0.0, 3.76, 8.72], [0.0, 6.3, 8.72], [-0.0, 5.04, 10.57], [-1.78, 1.26, 10.5], [-1.78, 3.78, 10.5], [-1.78, 2.52, 12.28], [-3.56, 3.78, 12.28], [-0.0, 1.26, 12.28], [0.0, 5.04, 14.06], [-1.78, 1.26, 14.06], [-1.78, 3.78, 14.06], [-1.78, 2.52, 15.84], [-3.56, 3.78, 15.84], [0.0, 6.3, 15.84], [-0.0, 5.04, 17.63], [-1.78, 1.26, 17.63], [-1.78, 3.78, 17.63], [-1.78, 2.52, 19.41], [-3.56, 3.78, 19.41], [0.0, 6.3, 19.41], [0.01, 5.05, 21.19], [-1.85, 1.43, 21.31], [-1.75, 3.93, 21.24], [-1.66, 2.59, 23.08], [-3.58, 3.59, 22.93], [-0.33, 6.1, 23.14], [0.18, 4.92, 24.76], [1.87, 6.23, 24.57], [-1.78, 4.04, 24.66], [-6.17, 4.53, 48.38], [-0.09, 1.79, 49.11], [0.7, 2.9, 46.83], [-3.77, 7.92, 46.73], [-2.85, 9.22, 44.58], [-0.18, 1.66, 44.64], [0.7, 2.91, 42.49], [-3.76, 7.93, 42.49], [0.7, 6.68, 40.35], [-0.2, 1.63, 40.35], [0.7, 2.91, 38.22], [-0.2, 5.41, 38.22], [-2.86, 9.2, 36.09], [-0.2, 1.63, 36.09], [0.7, 2.91, 33.95], [-3.76, 7.93, 33.95], [-2.85, 9.22, 31.85], [-0.18, 1.65, 31.8], [0.64, 2.89, 29.58], [-3.81, 7.92, 29.74], [-6.27, 4.55, 28.07], [-0.22, 1.78, 27.32], [-2.61, 2.01, 48.38], [-3.65, 4.31, 49.11], [-2.86, 5.42, 46.83], [-0.2, 5.4, 46.73], [0.71, 6.7, 44.58], [-3.74, 4.18, 44.64], [-2.86, 5.43, 42.49], [-0.2, 5.41, 42.49], [-2.86, 9.2, 40.35], [-3.76, 4.15, 40.35], [-2.86, 5.43, 38.22], [-3.76, 7.93, 38.22], [0.7, 6.68, 36.09], [-3.76, 4.15, 36.09], [-2.86, 5.43, 33.95], [-0.2, 5.41, 33.95], [0.73, 6.72, 31.87], [-3.75, 4.18, 31.79], [-2.78, 5.47, 29.64], [-0.17, 5.41, 29.8], [0.73, 6.81, 27.77], [-3.72, 4.29, 27.5]], "relaxed_positions_A": [[0.0, 5.03, 7.15], [-1.78, 6.25, 6.89], [-5.34, 3.82, 6.89], [-1.78, 7.55, 8.54], [-3.56, 3.76, 8.72], [-3.56, 6.3, 8.72], [-3.56, 5.04, 10.57], [-1.78, 6.3, 10.5], [-5.34, 3.78, 10.5], [-1.78, 7.56, 12.28], [-3.56, 8.82, 12.28], [0.0, 6.3, 12.28], [-3.56, 5.04, 14.06], [-1.78, 6.3, 14.06], [-1.78, 8.82, 14.06], [-1.78, 7.56, 15.84], [-3.56, 8.82, 15.84], [-3.56, 6.3, 15.84], [-3.56, 5.04, 17.63], [-1.78, 6.3, 17.63], [-1.78, 8.82, 17.63], [-1.78, 7.56, 19.41], [-3.56, 8.82, 19.41], [-3.56, 6.3, 19.41], [-3.55, 5.08, 21.17], [-1.85, 6.45, 21.13], [-5.37, 3.95, 21.22], [-1.82, 7.57, 22.86], [-3.69, 8.69, 22.87], [-3.36, 6.12, 23.26], [-3.76, 4.65, 24.72], [-0.35, 5.77, 26.35], [-1.9, 8.52, 24.72], [-3.56, 5.03, 7.15], [-5.34, 6.25, 6.89], [1.78, 3.82, 6.89], [-5.34, 7.55, 8.54], [-3.56, 8.8, 8.72], [0.0, 1.26, 8.72], [3.56, 5.04, 10.57], [-5.34, 6.3, 10.5], [1.78, 3.78, 10.5], [1.78, 2.52, 12.28], [0.0, 3.78, 12.28], [-3.56, 6.3, 12.28], [0.0, 0.0, 14.06], [-5.34, 6.3, 14.06], [1.78, 3.78, 14.06], [1.78, 2.52, 15.84], [0.0, 3.78, 15.84], [0.0, 1.26, 15.84], [0.0, 0.0, 17.63], [-5.34, 6.3, 17.63], [1.78, 3.78, 17.63], [1.78, 2.52, 19.41], [0.0, 3.78, 19.41], [0.0, 1.26, 19.41], [3.47, 5.05, 21.14], [-5.13, 6.54, 21.29], [1.76, 4.05, 20.98], [-5.27, 7.34, 23.3], [0.18, 3.56, 22.93], [0.13, 1.1, 22.93], [-3.61, 9.97, 24.56], [-5.34, 6.0, 24.84], [1.89, 3.69, 24.94], [-3.56, 10.07, 7.15], [1.78, 6.25, 6.89], [-1.78, 3.82, 6.89], [-1.78, 2.52, 8.54], [0.0, 3.76, 8.72], [0.0, 6.3, 8.72], [-0.0, 5.04, 10.57], [-1.78, 1.26, 10.5], [-1.78, 3.78, 10.5], [-1.78, 2.52, 12.28], [-3.56, 3.78, 12.28], [0.0, 1.26, 12.28], [0.0, 5.04, 14.06], [-1.78, 1.26, 14.06], [-1.78, 3.78, 14.06], [-1.78, 2.52, 15.84], [-3.56, 3.78, 15.84], [0.0, 6.3, 15.84], [0.0, 5.04, 17.63], [-1.78, 1.26, 17.63], [-1.78, 3.78, 17.63], [-1.78, 2.52, 19.41], [-3.56, 3.78, 19.41], [0.0, 6.3, 19.41], [0.01, 5.06, 21.22], [-1.85, 1.46, 21.31], [-1.75, 3.95, 21.23], [-1.65, 2.61, 23.08], [-3.58, 3.57, 22.93], [-0.38, 6.08, 23.13], [0.17, 4.92, 24.75], [1.85, 6.21, 24.52], [-1.78, 4.03, 24.64], [-6.19, 4.41, 48.41], [-0.11, 1.67, 49.13], [0.69, 2.79, 46.86], [-3.78, 7.8, 46.75], [-2.86, 9.1, 44.61], [-0.19, 1.54, 44.67], [0.69, 2.79, 42.51], [-3.78, 7.81, 42.51], [0.69, 6.57, 40.38], [-0.21, 1.51, 40.38], [0.69, 2.79, 38.24], [-0.21, 5.29, 38.24], [-2.87, 9.09, 36.11], [-0.21, 1.51, 36.11], [0.69, 2.79, 33.98], [-3.78, 7.81, 33.98], [-2.87, 9.12, 31.88], [-0.19, 1.54, 31.81], [0.65, 2.76, 29.58], [-3.81, 7.8, 29.77], [-6.24, 4.39, 28.11], [-0.21, 1.6, 27.31], [-2.62, 1.89, 48.41], [-3.67, 4.19, 49.13], [-2.87, 5.31, 46.86], [-0.22, 5.28, 46.75], [0.7, 6.59, 44.61], [-3.76, 4.06, 44.67], [-2.87, 5.31, 42.51], [-0.21, 5.29, 42.51], [-2.87, 9.09, 40.38], [-3.78, 4.03, 40.38], [-2.87, 5.31, 38.24], [-3.78, 7.81, 38.24], [0.69, 6.57, 36.11], [-3.78, 4.03, 36.11], [-2.87, 5.31, 33.98], [-0.21, 5.29, 33.98], [0.72, 6.59, 31.89], [-3.76, 4.06, 31.8], [-2.78, 5.36, 29.67], [-0.16, 5.28, 29.79], [0.74, 6.72, 27.79], [-3.7, 4.19, 27.5]], "largest_force_eV_per_A": 0.055}, "notes_on_the_results": {"warnings": ["r²SCAN all but closes InAs's gap, so its edges are less sure.", "The joined cell has rearranged, moving an atom of O in HfO₂ by 2.2 Å, and another search could end elsewhere.", "The crystals have begun to react or mix, and the values include that. These atoms have lost at least half of their shortest bonds to their own crystal, and are bonded to the other: 1 O of HfO₂ (from Hf to In)."]}, "run_times": ["structure search with the learned potential PET-MAD and D3 (143 atoms): 387 s on 16 vCPUs (AMD EPYC).", "r²SCAN+rVV10 potentials and edges of a bulk crystal in our DFT code, 2 runs (2 to 3 atoms): 4 to 7 s each on 16 vCPUs (AMD EPYC, Intel Xeon).", "HSE06 band edges of a bulk crystal in our DFT code, 2 runs (2 to 3 atoms): 6 to 8 s each on 16 vCPUs (AMD EPYC, Intel Xeon).", "r²SCAN+rVV10 relaxation of a slab in our DFT code, 3 runs (44 to 143 atoms): 130 to 1,015 s each on 16 vCPUs (AMD EPYC, Intel Xeon).", "r²SCAN+rVV10 single point of a slab in our DFT code, 3 runs (44 to 143 atoms): 48 to 302 s each on 16 vCPUs (AMD EPYC, Intel Xeon)."]}